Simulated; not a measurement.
{"series": "Thermal ALD on NiSi₂(111) from Ni(CH2CHCH2)Cp", "what_changes": "the co-reactant", "about": "These values are gathered from the members' own records, and the series may have further members that aren't given here. A pair of members is compared in the methods that have both. The methods disagree on it if two put it in opposite orders, each by more than any stated margin, and it's otherwise too close to tell if one is within that margin. Signs are counted likewise. A percentage is null where the mean size is within the margin. Agreement between methods doesn't show that they're right.", "quantities": [{"quantity": "the lowest temperature at which the film grows, limited or not, in K", "methods_and_checks": ["Our own mean-field simulations of thermal ALD on one face of the film, every 25 °C from 50 to 650 °C, with rate constants from plane-wave DFT: rev-vdW-DF2's structures and vibrations, and each functional's single points. Doses are 10 Pa of the precursor for 2 s and 100 Pa of each co-reactant for 10 s. optB88-vdW is close kin to rev-vdW-DF2, and RPBE has no dispersion, which can give a molecule a false barrier to landing. The model has only the film's own surface and buries free carbon only where a quantity says so, so it can miss the decomposition that ends a real window. It assumes that by-products never return, so that an uphill cycle can run, that a dose of Si or B limits itself, and that just one layer of a compound film can react in a cycle, and mixes freely. It also assumes that H and a co-reactant's own species don't crowd the precursor's, though in DFT's layers they do. Many windows rest on that, so a note gives rev-vdW-DF2's value with shared crowding where it differs. Each cycle has its own list of steps, whose choice can change a carbon-bearing precursor's growth hundreds of times, and decide whether there is any. A full layer can jam, since a step's products need their whole size in it, which can give a false lack of growth. Growth can be very sensitive to those sizes: making one residue 7% smaller cut one cycle's a hundredfold, and giving fragments that differ only in H their own sizes, in place of one, moved some onsets by over 200 K, in several functionals alike. Growth counts as the film's where it's near its composition, the precursor doesn't go on depositing with its residues, and no one foreign solid stays favoured, with over one atom a nm² of its foreign elements on the face, through all the doses (in unlimited growth, the precursor's) of the last cycle, or of most of the last ones where they swing. One usually is after some dose, so a real film may be impure. Growth doesn't count as self-limited where a longer dose of the precursor, or of a co-reactant with Al or Zn, was found to raise the deposit steeply, to several layers. All four functionals put every checked deposition from a halide, a carbonyl or RuO4 too far uphill, by about half of its enthalpy's mean size, so a lack of growth, or etching, may be false even where they agree. This model missed our pass mark against published processes (70% of each outcome right, and temperatures within 50 K, better than guessing their median and 75% in order). So did an earlier version, whose cases guided its changes. It ran at its own doses, on flat faces, and is fitted to no case, but wasn't built blind to any. Growth counted, self-limited or not, at any temperature that the paper tried, unless one foreign solid stayed favoured. The figures are rev-vdW-DF2's. Its new cases are too few for a pass. Of 6 processes that grew the metal, it grew it in 3, but all of those are just old cases with one more dose. In 6 that grew an oxide or a nitride, it grew no metal, but nothing else either. For 7 precursors, its temperatures of decomposition were a mean 219 K from the published ones (42% of the absolute temperature; +162 K with its sign), or 120 K (23%; +40 K) if their carbon can become graphite, against 85 K for guessing their median. Many of the published ones are only upper bounds, and one is disputed. On the old cases, which are no test of the changes, it grew the metal in 19 of the 24 that did (RPBE in 4, and rev-vdW-DF2 in 2 if every adsorbate crowds every other), and wrongly in 3 of the 11 that didn't. It was off by 78 K (16%; +58 K) in 18 lowest reported temperatures of growth, against 47 K for guessing, and by 267 K (50%; +255 K) in 8 of decomposition, or 126 K (24%; +37 K) with graphite, against 86 K. Temperatures outside 50 to 650 °C count as those ends, and without graphite 9 of the 15 precursors didn't decompose below 650 °C. Most of the processes that grew the metal burn the ligands of Ru, Rh or Ir, and none confirms the model's growth from a chloride, or of a silicide or an aluminide. The model also missed our pass mark on published processes for Co, Cu, Ni, Pt, W and four nitrides, with no silicide or aluminide among them. They were listed beforehand, but the model was then changed after runs on closely related cycles, and a few weren't calculated. In rev-vdW-DF2 it grew the metal in 13 of 15 that did (7 if every adsorbate crowds every other, and 4 in RPBE), though two of those were only a Cu precursor's own decomposition. The count stayed at 13 until more of nitrogen's steps were added, which made it 14, but that came after these results had been seen, so the gain is no test. It grew the metal in just 2 of 12 more that had been set aside as poorer tests. It grew a conducting nitride in 2 of 10 that did, and only from 450 °C. Of 28 that gave an oxide, another nitride or nothing, it wrongly grew the conductor in 11 (4 with that crowding), and nothing in 14. With O₂ or O₃ as the only co-reactant, all 12 processes of Co, Cu, Ni and W really gave oxides, but it gave the metal in 7. It was off by a mean 122 K (23% of the absolute temperature; +89 K with its sign) in 11 lowest reported temperatures of growth, most of all on the nitrides, against 79 K for guessing their median. In 11 temperatures of decomposition, many only bounds and none on Cu or Ni, it was off by 264 K (51%; +264 K), or 135 K (26%; +84 K) with graphite, against 66 K. Those figures count as 650 °C the 2 that didn't grow below that, and the 7 that didn't decompose (1 with graphite)."], "members": [{"member": "Si2Cl6 and then H2", "note": "None up to 923 K in rev-vdW-DF2, r²SCAN+rVV10, optB88-vdW and RPBE. Any metal from the precursor by itself grows at this compound face's rates, though it would soon cover the face, so such growth may be false. The precursor's carbon has no sink in the model's main runs, so any that stays shuts the face, and limits the growth by assumption. A lack of deposition by the precursor alone, or a window's upper end, is therefore no sign that it's stable. In the other limit, if its carbon can also become graphite with no barrier, which may be too easy, the precursor alone first goes on depositing at 550 °C in rev-vdW-DF2. Only bare C atoms and chains become graphite, so any other fragments can jam the face, and delay that by over 100 K. Near or below the simulated amounts of Ni*, DFT's layers rebuild the face or react, so their saturation is unsure, and a real face may go on reacting."}, {"member": "Si2H6", "note": "None up to 923 K in RPBE. With shared crowding, 473 K. At 275 °C rev-vdW-DF2 favours solid C after Ni(CH2CHCH2)Cp, by 1.10 eV an atom. The model keeps such atoms on top, for another dose to remove, so a real film may be less pure, or that solid. Any metal from the precursor by itself grows at this compound face's rates, though it would soon cover the face, so such growth may be false. The precursor's carbon has no sink in the model's main runs, so any that stays shuts the face, and limits the growth by assumption. A lack of deposition by the precursor alone, or a window's upper end, is therefore no sign that it's stable. In the other limit, if its carbon can also become graphite with no barrier, which may be too easy, the precursor alone first goes on depositing at 550 °C in rev-vdW-DF2. Only bare C atoms and chains become graphite, so any other fragments can jam the face, and delay that by over 100 K. In rev-vdW-DF2 at 75 to 125 °C a dose converts or removes nearly all of the main solid in the one layer within reach, so with a deeper reach it might go on.", "rev-vdW-DF2": 423.0, "r²SCAN+rVV10": 473.0, "optB88-vdW": 448.0}, {"member": "Si3H8", "note": "None up to 923 K in RPBE. With shared crowding, 923 K. At 275 °C rev-vdW-DF2 favours solid C after Ni(CH2CHCH2)Cp, by 1.13 eV an atom. The model keeps such atoms on top, for another dose to remove, so a real film may be less pure, or that solid. Any metal from the precursor by itself grows at this compound face's rates, though it would soon cover the face, so such growth may be false. The precursor's carbon has no sink in the model's main runs, so any that stays shuts the face, and limits the growth by assumption. A lack of deposition by the precursor alone, or a window's upper end, is therefore no sign that it's stable. In the other limit, if its carbon can also become graphite with no barrier, which may be too easy, the precursor alone first goes on depositing at 550 °C in rev-vdW-DF2. Only bare C atoms and chains become graphite, so any other fragments can jam the face, and delay that by over 100 K. In rev-vdW-DF2 at 50 to 125 °C a dose converts or removes nearly all of the main solid in the one layer within reach, so with a deeper reach it might go on.", "rev-vdW-DF2": 398.0, "r²SCAN+rVV10": 448.0, "optB88-vdW": 423.0}, {"member": "SiCl4 and then H2", "note": "None up to 923 K in rev-vdW-DF2, r²SCAN+rVV10, optB88-vdW and RPBE. Any metal from the precursor by itself grows at this compound face's rates, though it would soon cover the face, so such growth may be false. The precursor's carbon has no sink in the model's main runs, so any that stays shuts the face, and limits the growth by assumption. A lack of deposition by the precursor alone, or a window's upper end, is therefore no sign that it's stable. In the other limit, if its carbon can also become graphite with no barrier, which may be too easy, the precursor alone first goes on depositing at 550 °C in rev-vdW-DF2. Only bare C atoms and chains become graphite, so any other fragments can jam the face, and delay that by over 100 K. Near or below the simulated amounts of Ni*, DFT's layers rebuild the face or react, so their saturation is unsure, and a real face may go on reacting."}, {"member": "SiH2Cl2", "note": "None up to 923 K in r²SCAN+rVV10 and RPBE. The cycles already deposit from 723 K in rev-vdW-DF2 (solid SiC), 773 K in r²SCAN+rVV10 (solid SiC) and 723 K in optB88-vdW (solid SiC), and only the favouring of that solid keeps this from counting. How much of it would form wasn't calculated. Any metal from the precursor by itself grows at this compound face's rates, though it would soon cover the face, so such growth may be false. The precursor's carbon has no sink in the model's main runs, so any that stays shuts the face, and limits the growth by assumption. A lack of deposition by the precursor alone, or a window's upper end, is therefore no sign that it's stable. In the other limit, if its carbon can also become graphite with no barrier, which may be too easy, the precursor alone first goes on depositing at 550 °C in rev-vdW-DF2. Only bare C atoms and chains become graphite, so any other fragments can jam the face, and delay that by over 100 K. Near or below the simulated amounts of Cl*, DFT's layers rebuild the face or react, so their saturation is unsure, and a real face may go on reacting.", "rev-vdW-DF2": 923.0, "optB88-vdW": 923.0}, {"member": "SiH2I2", "note": "None up to 923 K in r²SCAN+rVV10 and RPBE. With shared crowding, 923 K. The cycles already deposit from 748 K in r²SCAN+rVV10 (solid C) and 623 K in optB88-vdW (solid SiC), and only the favouring of that solid keeps this from counting. How much of it would form wasn't calculated. At 375 °C rev-vdW-DF2 favours solid C after Ni(CH2CHCH2)Cp, by 1.24 eV an atom. The model keeps such atoms on top, for another dose to remove, so a real film may be less pure, or that solid. Any metal from the precursor by itself grows at this compound face's rates, though it would soon cover the face, so such growth may be false. The precursor's carbon has no sink in the model's main runs, so any that stays shuts the face, and limits the growth by assumption. A lack of deposition by the precursor alone, or a window's upper end, is therefore no sign that it's stable. In the other limit, if its carbon can also become graphite with no barrier, which may be too easy, the precursor alone first goes on depositing at 550 °C in rev-vdW-DF2. Only bare C atoms and chains become graphite, so any other fragments can jam the face, and delay that by over 100 K. In rev-vdW-DF2 at 325 °C a dose converts or removes nearly all of the main solid in the one layer within reach, so with a deeper reach it might go on.", "rev-vdW-DF2": 648.0, "optB88-vdW": 923.0}, {"member": "SiH3CH3", "note": "None up to 923 K in r²SCAN+rVV10 and RPBE. How much of it would form wasn't calculated. Any metal from the precursor by itself grows at this compound face's rates, though it would soon cover the face, so such growth may be false. The precursor's carbon has no sink in the model's main runs, so any that stays shuts the face, and limits the growth by assumption. A lack of deposition by the precursor alone, or a window's upper end, is therefore no sign that it's stable. In the other limit, if its carbon can also become graphite with no barrier, which may be too easy, the precursor alone first goes on depositing at 550 °C in rev-vdW-DF2. Only bare C atoms and chains become graphite, so any other fragments can jam the face, and delay that by over 100 K. Near or below the simulated amounts of CH3*, DFT's layers rebuild the face or react, so their saturation is unsure, and a real face may go on reacting.", "rev-vdW-DF2": 923.0, "optB88-vdW": 923.0}, {"member": "SiH3Cl", "note": "None up to 923 K in RPBE. With shared crowding, 898 K. At 375 °C rev-vdW-DF2 favours solid C after Ni(CH2CHCH2)Cp, by 1.13 eV an atom. The model keeps such atoms on top, for another dose to remove, so a real film may be less pure, or that solid. Any metal from the precursor by itself grows at this compound face's rates, though it would soon cover the face, so such growth may be false. The precursor's carbon has no sink in the model's main runs, so any that stays shuts the face, and limits the growth by assumption. A lack of deposition by the precursor alone, or a window's upper end, is therefore no sign that it's stable. In the other limit, if its carbon can also become graphite with no barrier, which may be too easy, the precursor alone first goes on depositing at 550 °C in rev-vdW-DF2. Only bare C atoms and chains become graphite, so any other fragments can jam the face, and delay that by over 100 K. In rev-vdW-DF2 at 325 °C a dose converts or removes nearly all of the main solid in the one layer within reach, so with a deeper reach it might go on. Near or below the simulated amounts of Cl*, DFT's layers rebuild the face or react, so their saturation is unsure, and a real face may go on reacting.", "rev-vdW-DF2": 598.0, "optB88-vdW": 598.0}, {"member": "SiH3N(CH3)2", "note": "None up to 923 K in RPBE. With shared crowding, 898 K. At 300 °C rev-vdW-DF2 favours solid C after Ni(CH2CHCH2)Cp, by 1.19 eV an atom. The model keeps such atoms on top, for another dose to remove, so a real film may be less pure, or that solid. Any metal from the precursor by itself grows at this compound face's rates, though it would soon cover the face, so such growth may be false. The precursor's carbon has no sink in the model's main runs, so any that stays shuts the face, and limits the growth by assumption. A lack of deposition by the precursor alone, or a window's upper end, is therefore no sign that it's stable. In the other limit, if its carbon can also become graphite with no barrier, which may be too easy, the precursor alone first goes on depositing at 550 °C in rev-vdW-DF2. Only bare C atoms and chains become graphite, so any other fragments can jam the face, and delay that by over 100 K. At 125 °C in rev-vdW-DF2 the cycles don't settle, but swing, and their mean is given. Such swings need the model's uniform layer, and may not be real. In rev-vdW-DF2 at 100 °C a dose converts or removes nearly all of the main solid in the one layer within reach, so with a deeper reach it might go on.", "rev-vdW-DF2": 398.0, "r²SCAN+rVV10": 448.0, "optB88-vdW": 423.0}, {"member": "SiH4", "note": "None up to 923 K in RPBE. How much of it would form wasn't calculated. Any metal from the precursor by itself grows at this compound face's rates, though it would soon cover the face, so such growth may be false. The precursor's carbon has no sink in the model's main runs, so any that stays shuts the face, and limits the growth by assumption. A lack of deposition by the precursor alone, or a window's upper end, is therefore no sign that it's stable. In the other limit, if its carbon can also become graphite with no barrier, which may be too easy, the precursor alone first goes on depositing at 550 °C in rev-vdW-DF2. Only bare C atoms and chains become graphite, so any other fragments can jam the face, and delay that by over 100 K. A functional was run so long at one temperature at most, so growth may start late at others too. In rev-vdW-DF2 at 350 °C a dose converts or removes nearly all of the main solid in the one layer within reach, so with a deeper reach it might go on.", "rev-vdW-DF2": 923.0, "r²SCAN+rVV10": 623.0, "optB88-vdW": 923.0}, {"member": "SiH4 and then H2", "note": "None up to 923 K in RPBE. How much of it would form wasn't calculated. Any metal from the precursor by itself grows at this compound face's rates, though it would soon cover the face, so such growth may be false. The precursor's carbon has no sink in the model's main runs, so any that stays shuts the face, and limits the growth by assumption. A lack of deposition by the precursor alone, or a window's upper end, is therefore no sign that it's stable. In the other limit, if its carbon can also become graphite with no barrier, which may be too easy, the precursor alone first goes on depositing at 550 °C in rev-vdW-DF2. Only bare C atoms and chains become graphite, so any other fragments can jam the face, and delay that by over 100 K. At 200 °C in rev-vdW-DF2; 200 °C in r²SCAN+rVV10, where no growth is given, Ni starts to deposit within 200 more cycles, though perhaps not as the pure film. A functional was run so long at one temperature at most, so growth may start late at others too. In rev-vdW-DF2 at 350 °C a dose converts or removes nearly all of the main solid in the one layer within reach, so with a deeper reach it might go on.", "rev-vdW-DF2": 898.0, "r²SCAN+rVV10": 623.0, "optB88-vdW": 898.0}, {"member": "SiHCl3 and then H2", "note": "None up to 923 K in rev-vdW-DF2, r²SCAN+rVV10, optB88-vdW and RPBE. Any metal from the precursor by itself grows at this compound face's rates, though it would soon cover the face, so such growth may be false. The precursor's carbon has no sink in the model's main runs, so any that stays shuts the face, and limits the growth by assumption. A lack of deposition by the precursor alone, or a window's upper end, is therefore no sign that it's stable. In the other limit, if its carbon can also become graphite with no barrier, which may be too easy, the precursor alone first goes on depositing at 550 °C in rev-vdW-DF2. Only bare C atoms and chains become graphite, so any other fragments can jam the face, and delay that by over 100 K. Near or below the simulated amounts of Ni* and Cl*, DFT's layers rebuild the face or react, so their saturation is unsure, and a real face may go on reacting."}]}, {"quantity": "the width of the film's window of self-limited growth up to 400 °C, in K (25 for each temperature in it)", "methods_and_checks": ["Our own mean-field simulations of thermal ALD on one face of the film, every 25 °C from 50 to 650 °C, with rate constants from plane-wave DFT: rev-vdW-DF2's structures and vibrations, and each functional's single points. Doses are 10 Pa of the precursor for 2 s and 100 Pa of each co-reactant for 10 s. optB88-vdW is close kin to rev-vdW-DF2, and RPBE has no dispersion, which can give a molecule a false barrier to landing. The model has only the film's own surface and buries free carbon only where a quantity says so, so it can miss the decomposition that ends a real window. It assumes that by-products never return, so that an uphill cycle can run, that a dose of Si or B limits itself, and that just one layer of a compound film can react in a cycle, and mixes freely. It also assumes that H and a co-reactant's own species don't crowd the precursor's, though in DFT's layers they do. Many windows rest on that, so a note gives rev-vdW-DF2's value with shared crowding where it differs. Each cycle has its own list of steps, whose choice can change a carbon-bearing precursor's growth hundreds of times, and decide whether there is any. A full layer can jam, since a step's products need their whole size in it, which can give a false lack of growth. Growth can be very sensitive to those sizes: making one residue 7% smaller cut one cycle's a hundredfold, and giving fragments that differ only in H their own sizes, in place of one, moved some onsets by over 200 K, in several functionals alike. Growth counts as the film's where it's near its composition, the precursor doesn't go on depositing with its residues, and no one foreign solid stays favoured, with over one atom a nm² of its foreign elements on the face, through all the doses (in unlimited growth, the precursor's) of the last cycle, or of most of the last ones where they swing. One usually is after some dose, so a real film may be impure. Growth doesn't count as self-limited where a longer dose of the precursor, or of a co-reactant with Al or Zn, was found to raise the deposit steeply, to several layers. All four functionals put every checked deposition from a halide, a carbonyl or RuO4 too far uphill, by about half of its enthalpy's mean size, so a lack of growth, or etching, may be false even where they agree. This model missed our pass mark against published processes (70% of each outcome right, and temperatures within 50 K, better than guessing their median and 75% in order). So did an earlier version, whose cases guided its changes. It ran at its own doses, on flat faces, and is fitted to no case, but wasn't built blind to any. Growth counted, self-limited or not, at any temperature that the paper tried, unless one foreign solid stayed favoured. The figures are rev-vdW-DF2's. Its new cases are too few for a pass. Of 6 processes that grew the metal, it grew it in 3, but all of those are just old cases with one more dose. In 6 that grew an oxide or a nitride, it grew no metal, but nothing else either. For 7 precursors, its temperatures of decomposition were a mean 219 K from the published ones (42% of the absolute temperature; +162 K with its sign), or 120 K (23%; +40 K) if their carbon can become graphite, against 85 K for guessing their median. Many of the published ones are only upper bounds, and one is disputed. On the old cases, which are no test of the changes, it grew the metal in 19 of the 24 that did (RPBE in 4, and rev-vdW-DF2 in 2 if every adsorbate crowds every other), and wrongly in 3 of the 11 that didn't. It was off by 78 K (16%; +58 K) in 18 lowest reported temperatures of growth, against 47 K for guessing, and by 267 K (50%; +255 K) in 8 of decomposition, or 126 K (24%; +37 K) with graphite, against 86 K. Temperatures outside 50 to 650 °C count as those ends, and without graphite 9 of the 15 precursors didn't decompose below 650 °C. Most of the processes that grew the metal burn the ligands of Ru, Rh or Ir, and none confirms the model's growth from a chloride, or of a silicide or an aluminide. The model also missed our pass mark on published processes for Co, Cu, Ni, Pt, W and four nitrides, with no silicide or aluminide among them. They were listed beforehand, but the model was then changed after runs on closely related cycles, and a few weren't calculated. In rev-vdW-DF2 it grew the metal in 13 of 15 that did (7 if every adsorbate crowds every other, and 4 in RPBE), though two of those were only a Cu precursor's own decomposition. The count stayed at 13 until more of nitrogen's steps were added, which made it 14, but that came after these results had been seen, so the gain is no test. It grew the metal in just 2 of 12 more that had been set aside as poorer tests. It grew a conducting nitride in 2 of 10 that did, and only from 450 °C. Of 28 that gave an oxide, another nitride or nothing, it wrongly grew the conductor in 11 (4 with that crowding), and nothing in 14. With O₂ or O₃ as the only co-reactant, all 12 processes of Co, Cu, Ni and W really gave oxides, but it gave the metal in 7. It was off by a mean 122 K (23% of the absolute temperature; +89 K with its sign) in 11 lowest reported temperatures of growth, most of all on the nitrides, against 79 K for guessing their median. In 11 temperatures of decomposition, many only bounds and none on Cu or Ni, it was off by 264 K (51%; +264 K), or 135 K (26%; +84 K) with graphite, against 66 K. Those figures count as 650 °C the 2 that didn't grow below that, and the 7 that didn't decompose (1 with graphite)."], "members": [{"member": "Si2Cl6 and then H2", "note": "Any metal from the precursor by itself grows at this compound face's rates, though it would soon cover the face, so such growth may be false. The precursor's carbon has no sink in the model's main runs, so any that stays shuts the face, and limits the growth by assumption. A lack of deposition by the precursor alone, or a window's upper end, is therefore no sign that it's stable. In the other limit, if its carbon can also become graphite with no barrier, which may be too easy, the precursor alone first goes on depositing at 550 °C in rev-vdW-DF2. Only bare C atoms and chains become graphite, so any other fragments can jam the face, and delay that by over 100 K. Near or below the simulated amounts of Ni*, DFT's layers rebuild the face or react, so their saturation is unsure, and a real face may go on reacting.", "rev-vdW-DF2": 0.0, "optB88-vdW": 0.0, "RPBE": 0.0}, {"member": "Si2H6", "note": "With shared crowding, 25 K. At 275 °C rev-vdW-DF2 favours solid C after Ni(CH2CHCH2)Cp, by 1.10 eV an atom. The model keeps such atoms on top, for another dose to remove, so a real film may be less pure, or that solid. Any metal from the precursor by itself grows at this compound face's rates, though it would soon cover the face, so such growth may be false. The precursor's carbon has no sink in the model's main runs, so any that stays shuts the face, and limits the growth by assumption. A lack of deposition by the precursor alone, or a window's upper end, is therefore no sign that it's stable. In the other limit, if its carbon can also become graphite with no barrier, which may be too easy, the precursor alone first goes on depositing at 550 °C in rev-vdW-DF2. Only bare C atoms and chains become graphite, so any other fragments can jam the face, and delay that by over 100 K. In rev-vdW-DF2 at 75 to 125 °C a dose converts or removes nearly all of the main solid in the one layer within reach, so with a deeper reach it might go on.", "rev-vdW-DF2": 275.0, "optB88-vdW": 225.0, "RPBE": 0.0}, {"member": "Si3H8", "note": "With shared crowding, 0 K. At 275 °C rev-vdW-DF2 favours solid C after Ni(CH2CHCH2)Cp, by 1.13 eV an atom. The model keeps such atoms on top, for another dose to remove, so a real film may be less pure, or that solid. Any metal from the precursor by itself grows at this compound face's rates, though it would soon cover the face, so such growth may be false. The precursor's carbon has no sink in the model's main runs, so any that stays shuts the face, and limits the growth by assumption. A lack of deposition by the precursor alone, or a window's upper end, is therefore no sign that it's stable. In the other limit, if its carbon can also become graphite with no barrier, which may be too easy, the precursor alone first goes on depositing at 550 °C in rev-vdW-DF2. Only bare C atoms and chains become graphite, so any other fragments can jam the face, and delay that by over 100 K. In rev-vdW-DF2 at 50 to 125 °C a dose converts or removes nearly all of the main solid in the one layer within reach, so with a deeper reach it might go on.", "rev-vdW-DF2": 300.0, "optB88-vdW": 250.0, "RPBE": 0.0}, {"member": "SiCl4 and then H2", "note": "Any metal from the precursor by itself grows at this compound face's rates, though it would soon cover the face, so such growth may be false. The precursor's carbon has no sink in the model's main runs, so any that stays shuts the face, and limits the growth by assumption. A lack of deposition by the precursor alone, or a window's upper end, is therefore no sign that it's stable. In the other limit, if its carbon can also become graphite with no barrier, which may be too easy, the precursor alone first goes on depositing at 550 °C in rev-vdW-DF2. Only bare C atoms and chains become graphite, so any other fragments can jam the face, and delay that by over 100 K. Near or below the simulated amounts of Ni*, DFT's layers rebuild the face or react, so their saturation is unsure, and a real face may go on reacting.", "rev-vdW-DF2": 0.0, "optB88-vdW": 0.0, "RPBE": 0.0}, {"member": "SiH2Cl2", "note": "Any metal from the precursor by itself grows at this compound face's rates, though it would soon cover the face, so such growth may be false. The precursor's carbon has no sink in the model's main runs, so any that stays shuts the face, and limits the growth by assumption. A lack of deposition by the precursor alone, or a window's upper end, is therefore no sign that it's stable. In the other limit, if its carbon can also become graphite with no barrier, which may be too easy, the precursor alone first goes on depositing at 550 °C in rev-vdW-DF2. Only bare C atoms and chains become graphite, so any other fragments can jam the face, and delay that by over 100 K. Near or below the simulated amounts of Cl*, DFT's layers rebuild the face or react, so their saturation is unsure, and a real face may go on reacting.", "rev-vdW-DF2": 0.0, "optB88-vdW": 0.0, "RPBE": 0.0}, {"member": "SiH2I2", "note": "With shared crowding, 0 K. At 375 °C rev-vdW-DF2 favours solid C after Ni(CH2CHCH2)Cp, by 1.24 eV an atom. The model keeps such atoms on top, for another dose to remove, so a real film may be less pure, or that solid. Any metal from the precursor by itself grows at this compound face's rates, though it would soon cover the face, so such growth may be false. The precursor's carbon has no sink in the model's main runs, so any that stays shuts the face, and limits the growth by assumption. A lack of deposition by the precursor alone, or a window's upper end, is therefore no sign that it's stable. In the other limit, if its carbon can also become graphite with no barrier, which may be too easy, the precursor alone first goes on depositing at 550 °C in rev-vdW-DF2. Only bare C atoms and chains become graphite, so any other fragments can jam the face, and delay that by over 100 K. In rev-vdW-DF2 at 325 °C a dose converts or removes nearly all of the main solid in the one layer within reach, so with a deeper reach it might go on.", "rev-vdW-DF2": 25.0, "optB88-vdW": 0.0, "RPBE": 0.0}, {"member": "SiH3CH3", "note": "Any metal from the precursor by itself grows at this compound face's rates, though it would soon cover the face, so such growth may be false. The precursor's carbon has no sink in the model's main runs, so any that stays shuts the face, and limits the growth by assumption. A lack of deposition by the precursor alone, or a window's upper end, is therefore no sign that it's stable. In the other limit, if its carbon can also become graphite with no barrier, which may be too easy, the precursor alone first goes on depositing at 550 °C in rev-vdW-DF2. Only bare C atoms and chains become graphite, so any other fragments can jam the face, and delay that by over 100 K. Near or below the simulated amounts of CH3*, DFT's layers rebuild the face or react, so their saturation is unsure, and a real face may go on reacting.", "rev-vdW-DF2": 0.0, "optB88-vdW": 0.0, "RPBE": 0.0}, {"member": "SiH3Cl", "note": "With shared crowding, 0 K. At 375 °C rev-vdW-DF2 favours solid C after Ni(CH2CHCH2)Cp, by 1.13 eV an atom. The model keeps such atoms on top, for another dose to remove, so a real film may be less pure, or that solid. Any metal from the precursor by itself grows at this compound face's rates, though it would soon cover the face, so such growth may be false. The precursor's carbon has no sink in the model's main runs, so any that stays shuts the face, and limits the growth by assumption. A lack of deposition by the precursor alone, or a window's upper end, is therefore no sign that it's stable. In the other limit, if its carbon can also become graphite with no barrier, which may be too easy, the precursor alone first goes on depositing at 550 °C in rev-vdW-DF2. Only bare C atoms and chains become graphite, so any other fragments can jam the face, and delay that by over 100 K. In rev-vdW-DF2 at 325 °C a dose converts or removes nearly all of the main solid in the one layer within reach, so with a deeper reach it might go on. Near or below the simulated amounts of Cl*, DFT's layers rebuild the face or react, so their saturation is unsure, and a real face may go on reacting.", "rev-vdW-DF2": 100.0, "optB88-vdW": 75.0, "RPBE": 0.0}, {"member": "SiH3N(CH3)2", "note": "With shared crowding, 0 K. At 300 °C rev-vdW-DF2 favours solid C after Ni(CH2CHCH2)Cp, by 1.19 eV an atom. The model keeps such atoms on top, for another dose to remove, so a real film may be less pure, or that solid. Any metal from the precursor by itself grows at this compound face's rates, though it would soon cover the face, so such growth may be false. The precursor's carbon has no sink in the model's main runs, so any that stays shuts the face, and limits the growth by assumption. A lack of deposition by the precursor alone, or a window's upper end, is therefore no sign that it's stable. In the other limit, if its carbon can also become graphite with no barrier, which may be too easy, the precursor alone first goes on depositing at 550 °C in rev-vdW-DF2. Only bare C atoms and chains become graphite, so any other fragments can jam the face, and delay that by over 100 K. At 125 °C in rev-vdW-DF2 the cycles don't settle, but swing, and their mean is given. Such swings need the model's uniform layer, and may not be real. In rev-vdW-DF2 at 100 °C a dose converts or removes nearly all of the main solid in the one layer within reach, so with a deeper reach it might go on.", "rev-vdW-DF2": 225.0, "optB88-vdW": 175.0, "RPBE": 0.0}, {"member": "SiH4", "note": "Any metal from the precursor by itself grows at this compound face's rates, though it would soon cover the face, so such growth may be false. The precursor's carbon has no sink in the model's main runs, so any that stays shuts the face, and limits the growth by assumption. A lack of deposition by the precursor alone, or a window's upper end, is therefore no sign that it's stable. In the other limit, if its carbon can also become graphite with no barrier, which may be too easy, the precursor alone first goes on depositing at 550 °C in rev-vdW-DF2. Only bare C atoms and chains become graphite, so any other fragments can jam the face, and delay that by over 100 K. A functional was run so long at one temperature at most, so growth may start late at others too. In rev-vdW-DF2 at 350 °C a dose converts or removes nearly all of the main solid in the one layer within reach, so with a deeper reach it might go on.", "rev-vdW-DF2": 0.0, "optB88-vdW": 0.0, "RPBE": 0.0}, {"member": "SiH4 and then H2", "note": "Any metal from the precursor by itself grows at this compound face's rates, though it would soon cover the face, so such growth may be false. The precursor's carbon has no sink in the model's main runs, so any that stays shuts the face, and limits the growth by assumption. A lack of deposition by the precursor alone, or a window's upper end, is therefore no sign that it's stable. In the other limit, if its carbon can also become graphite with no barrier, which may be too easy, the precursor alone first goes on depositing at 550 °C in rev-vdW-DF2. Only bare C atoms and chains become graphite, so any other fragments can jam the face, and delay that by over 100 K. At 200 °C in rev-vdW-DF2; 200 °C in r²SCAN+rVV10, where no growth is given, Ni starts to deposit within 200 more cycles, though perhaps not as the pure film. A functional was run so long at one temperature at most, so growth may start late at others too. In rev-vdW-DF2 at 350 °C a dose converts or removes nearly all of the main solid in the one layer within reach, so with a deeper reach it might go on.", "rev-vdW-DF2": 0.0, "optB88-vdW": 0.0, "RPBE": 0.0}, {"member": "SiHCl3 and then H2", "note": "Any metal from the precursor by itself grows at this compound face's rates, though it would soon cover the face, so such growth may be false. The precursor's carbon has no sink in the model's main runs, so any that stays shuts the face, and limits the growth by assumption. A lack of deposition by the precursor alone, or a window's upper end, is therefore no sign that it's stable. In the other limit, if its carbon can also become graphite with no barrier, which may be too easy, the precursor alone first goes on depositing at 550 °C in rev-vdW-DF2. Only bare C atoms and chains become graphite, so any other fragments can jam the face, and delay that by over 100 K. Near or below the simulated amounts of Ni* and Cl*, DFT's layers rebuild the face or react, so their saturation is unsure, and a real face may go on reacting.", "rev-vdW-DF2": 0.0, "optB88-vdW": 0.0, "RPBE": 0.0}]}]}